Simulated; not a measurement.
{"formula": "RbGa(SeO3)(SeO4)", "space_group": "R-3m", "property": "effective masses", "method": {"name": "r²SCAN without spin–orbit coupling or phonons, as the bare bands' conductivity masses, averaged over each edge's carriers at 300 K", "program": "The DFT code and BoltzTraP2 26.3.1", "known_error": "In our tests against HSE06 with spin–orbit coupling, r²SCAN's mean masses were 8% off for the electrons of 12 semiconductors and 13% off for the holes of nine, which were mostly too light."}, "notes": ["A carrier's mass is the harmonic mean over directions.", "The distance to the next band is the least at one k-point, among the states within 0.1 eV of the edge.", "Values are capped at 50 mₑ. A heavier mass is only rough, and the interpolation's noise can make it far too light.", "Coordinates of k are in the reciprocal axes of the conventional cell.", "The remaining notes are on the crystal's structure and ground state.", "The gap in r²SCAN is typically 20 to 30% too narrow, by our tests."], "caution": "Some of these results are doubtful; see the notes after them.", "structure": {"cell": {"a": 5.371, "c": 41.236}, "sites": [["Rb", "3a", 0, 0, 0], ["Rb", "3b", 0, 0, 0.5], ["Ga", "6c", 0, 0, 0.0987], ["Se", "6c", 0, 0, 0.2294], ["Se", "6c", 0, 0, 0.386], ["O", "6c", 0, 0, 0.3469], ["O", "18h", 0.1609, 0.8391, 0.7906], ["O", "18h", 0.1658, 0.8342, 0.0659]], "relaxed_in": "r²SCAN", "starting_structure": "a guess, made by putting other elements into another crystal's structure, and relaxing or resizing it with learned potentials"}, "values": {"electron_mass_mₑ": 0.54, "electron_masses_by_direction_mₑ": {"in the ab plane": 0.38, "along c": 5.0}, "electron_density_of_states_mass_mₑ": 0.72, "effective_density_of_conduction_states_at_300_K_per_cm3": 1.5e+19, "conduction_bottom_at": "Γ", "distance_to_the_next_conduction_band_eV": 0.15, "hole_mass_mₑ": 2.6, "hole_masses_by_direction_mₑ": {"in the ab plane": 1.8, "along c": "over 50"}, "hole_density_of_states_mass_mₑ": 4.0, "effective_density_of_valence_states_at_300_K_per_cm3": 2e+20, "valence_top_at": "Γ", "distance_to_the_next_valence_band_eV": 0.01}, "ground_state": {"method": "r²SCAN", "program": "dft", "energy_above_hull_meV_per_atom": 7, "magnetic_order": "none"}, "notes_on_the_results": {"notes": ["Holes, whose edge lies at Γ: 1.77 mₑ in the ab plane and 270 along c, with a harmonic mean of 2.64. Their density-of-states mass, with all bands and valleys, is 3.98 mₑ. At the edge's own wavevector, the next band lies 0.02 eV lower. Among the states within 0.1 eV of the edge, that vertical distance falls to about 0.01 eV.", "HSE06 puts the valence top near k = (0.33, 0.32, 0.38), so the holes' masses may differ from these."]}, "run_times": {"this_property": ["r²SCAN single point with band energies, 2 runs (22 atoms, 49 k-points): 14 s (bands at 1 k-point) and 26 s (bands at 21 k-points) on 4 vCPUs (Intel Xeon).", "r²SCAN single point with band energies, 5 runs (22 atoms, 49 k-points): from 6 s (bands at 68 k-points) to 43 s (bands at 138 k-points) on 16 vCPUs, summing to 2.3 min.", "BoltzTraP2, band interpolation and Boltzmann transport (22 atoms, 7 bands, 274 irreducible k-points): 9 s on 4 vCPUs (Intel Xeon).", "Together these used 40 vCPU-minutes."]}}